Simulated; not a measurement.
{"material": "Imm2 SrSi₆N₈(010) on Cmc2₁ Si₂N₂O(110)", "family": "junctions of semiconductors and insulators", "design": {"substrate": "Si2N2O", "film": "SrSi6N8", "fit": 1}, "method": "One abrupt interface between two stoichiometric slabs in vacuum, at 0 K, with the film strained to the substrate. Indices are on the axes of each space group's standard setting. Each crystal was relaxed beforehand in r²SCAN+rVV10 in VASP. The learned potential PET-MAD ranked its faces and endings, and with D3 chose the arrangement, and but for magnetic metals and some other magnets set the film's thinning and inner displacements and each slab's far face, which DFT holds as they are. r²SCAN+rVV10 in our DFT code (PAW, 480 eV, dipole correction) relaxed up to 6 Å on each side of the interface, and the same atoms of each slab alone, for up to three pairs of endings. The values are those of the pair with the highest work of separation less the cost of its two cuts, which is the potential's less what the bare slabs gain in DFT. Band edges are those of the unstrained bulk crystals in HSE06, plus any spin–orbit shift from r²SCAN in VASP, lined up by the atoms' potentials in each slab's middle, and followed to the interface along any field there.", "check_against_measurements": {"summary": "The valence offsets were compared with published measurements on 103 pairs, whatever face was measured, and the conduction offsets on 40, many of them derived from measured gaps. They were 0.91 and 0.93 eV off (root mean square). Half of the valence offsets were within 0.38 eV, but 19 missed by over 1 eV, and the worst by 3.9 eV. Sorted afterwards, those with a face that is said to be made neutral by a partly filled plane, or with a warning of a field, did no better than predicting no change, and those with a gap of over 6 eV were about 1.2 eV off. The work and the dipole are unchecked. About a fifth of the library was added after this comparison: most of its magnets, ordered alloys and semimetals, every crystal of over 24 atoms, and those with Pr, Nd or a noble gas.", "properties": {"valence offset": {"bar": "missed, with a mean error in a change of 0.92 eV, against a bar of 0.35 and 1.76 for predicting no change", "least_change_taken_as_resolved": "0.95 eV"}, "conduction offset": {"bar": "missed, with a mean error in a change of 0.70 eV, against a bar of 0.35 and 1.42 for predicting no change", "least_change_taken_as_resolved": "0.95 eV"}}}, "known_limit": "Our DFT code often warns that a k-mesh, which is shifted off Γ, lacks the crystal's symmetry. For 107 bulk crystals with that warning, the HSE06 gaps were within 0.1 eV of VASP's. Its effect on the slabs is untested.", "warnings": ["Nothing tests how far the two crystals would react in time, or whether this interface could be grown. Other faces, endings or oxygen contents can give very different values."], "substrate": {"formula": "Si2N2O", "space_group": "Cmc2_1", "lattice_lengths_A": [8.874, 5.489, 4.849], "face": "(110)", "cells_in_the_ending": 1, "outer_planes_before_relaxing": "SiN, O at 0.6 Å, N at 1.2 Å, Si₂ at 1.6 Å", "on_the_relaxed_bare_face": "each element's outermost atom lies at a depth of 0.0 Å for N, 0.4 Å for Si and 0.5 Å for O", "hse06_gap_eV": 6.65, "r2scan_rvv10_gap_without_spin_orbit_coupling_eV": 5.54, "spin_orbit_coupling_included": false, "bare_ionisation_energy_eV": 7.83, "bare_electron_affinity_eV": 1.18}, "film": {"formula": "SrSi6N8", "space_group": "Imm2", "lattice_lengths_A": [7.863, 9.268, 4.807], "face": "(010)", "cells_in_the_ending": 1, "outer_planes_before_relaxing": "N₃, Si₂ at 0.3 Å, Si at 0.7 Å, SrN₂ at 1.8 Å", "on_the_relaxed_bare_face": "each element's outermost atom lies at a depth of 0.0 Å for N, 0.5 Å for Si and 1.6 Å for Sr", "note": "The lattice lengths are the unstrained crystal's, and the bare levels the strained film's.", "hse06_gap_eV": 4.44, "r2scan_rvv10_gap_without_spin_orbit_coupling_eV": 3.67, "spin_orbit_coupling_included": true, "bare_ionisation_energy_eV": 6.77, "bare_electron_affinity_eV": 2.32}, "fit": "2 cells of SrSi₆N₈(010) on 3 of Si₂N₂O(110), with [001] along [001], in 75.9 Å² and 240 atoms; the film is strained by +0.9% and −0.5% in the plane and +0.1% along its normal", "values": {"valence_offset_eV": 0.64, "conduction_offset_eV": -1.57, "work_of_separation_J_per_m2": 2.92, "shortest_distance_across_A": 1.71, "interface_dipole_eV": -0.43, "alignment": "straddling (type I), with the lower conduction edge in SrSi₆N₈ and the higher valence edge in SrSi₆N₈"}, "standard_errors": {}, "definitions": {"valence_offset_eV": "The film's valence edge less the substrate's.", "conduction_offset_eV": "The film's conduction edge less the substrate's.", "work_of_separation_J_per_m2": "The energy to part the interface into two relaxed slabs, with the film still strained.", "shortest_distance_across_A": "The shortest distance between an atom of the substrate and one of the film.", "interface_dipole_eV": "How far joining raises the film's levels against the substrate's, from where a common vacuum level puts them."}, "search": ["the learned potential PET-MAD, with D3's dispersion, relaxed 32 placings, and has a work of separation of 2.91 J/m² for this one", "Si₂N₂O ends, before relaxing and in one cell of its face, in SiN, O at 0.6 Å, N at 1.2 Å, Si₂ at 1.6 Å", "SrSi₆N₈ ends, before relaxing and in one cell of its face, in N₃, Si₂ at 0.3 Å, Si at 0.7 Å, SrN₂ at 1.8 Å"], "other_endings": [], "bonding": "shortest distance across 1.71 Å (N–Si, the film's atom first); contacts within 1.17 times their covalent radii and 0.7 Å of both atoms' shortest: N–Si 4.0 per nm² at 1.71–1.78 Å, Si–N 4.0 per nm² at 1.75–1.85 Å", "structure": {"cell_A": [[4.849, 0.0, 0.0], [0.0, 15.652, 0.0], [0.0, 0.0, 50.4]], "symbols": "N Si O N Si Si N O Si N N Si O N Si Si N O Si N N Si O N Si Si N O Si N N Si O N Si Si N O Si N N Si O N Si Si N O Si N N Si O N Si Si N O Si N N Si O N Si Si N O Si N N Si O N Si Si N O Si N N Si O N Si Si N O Si N N Si O N Si Si N O Si N N Si O N Si Si N O Si N N Si O N Si Si N O Si N N N N Si Si Si Sr N N Si Si Si N N N N N N Si Si Si Sr N N Si Si Si N N N N N N Si Si Si Sr N N Si Si Si N N N N N N Si Si Si Sr N N Si Si Si N N N N N N Si Si Si Sr N N Si Si Si N N N N N N Si Si Si Sr N N Si Si Si N N N N N N Si Si Si Sr N N Si Si Si N N N N N N Si Si Si Sr N N Si Si Si N N N", "substrate_atoms": 120, "positions_from_the_learned_potential_A": [[0.73, 2.26, 7.25], [2.23, 2.62, 7.67], [2.81, 4.1, 7.78], [3.18, 1.46, 8.41], [0.03, 1.68, 8.65], [2.43, 5.22, 8.93], [0.75, 0.19, 9.22], [0.22, 2.77, 9.89], [4.85, 4.31, 10.34], [3.17, 4.71, 10.4], [0.75, 4.51, 11.88], [2.42, 4.88, 11.94], [2.68, 1.17, 12.47], [3.17, 3.77, 13.03], [4.85, 4.01, 13.35], [2.42, 2.33, 13.58], [0.75, 2.56, 13.9], [0.25, 5.16, 14.46], [4.85, 1.45, 15.0], [3.17, 1.84, 15.06], [0.75, 1.61, 16.54], [2.42, 1.99, 16.6], [2.68, 3.5, 17.14], [3.17, 0.89, 17.7], [4.85, 1.12, 18.02], [2.42, 4.66, 18.25], [0.75, 4.89, 18.57], [0.25, 2.27, 19.13], [0.01, 3.77, 19.72], [3.17, 4.16, 19.8], [0.76, 3.78, 21.3], [2.43, 4.22, 21.4], [2.57, 0.57, 21.96], [3.16, 3.09, 22.58], [4.84, 3.38, 22.84], [2.4, 1.63, 23.2], [0.73, 1.95, 23.59], [0.17, 4.76, 23.68], [4.83, 0.58, 24.41], [3.15, 0.9, 24.67], [0.73, 7.48, 7.25], [2.23, 7.84, 7.67], [2.81, 9.32, 7.78], [3.18, 6.68, 8.41], [0.03, 6.9, 8.65], [2.43, 10.44, 8.93], [0.75, 5.41, 9.22], [0.22, 7.99, 9.89], [4.85, 9.53, 10.34], [3.17, 9.93, 10.4], [0.75, 9.72, 11.88], [2.42, 10.1, 11.94], [2.68, 6.39, 12.47], [3.17, 8.99, 13.03], [4.85, 9.22, 13.35], [2.42, 7.55, 13.58], [0.75, 7.78, 13.9], [0.25, 10.38, 14.46], [4.85, 6.67, 15.0], [3.17, 7.06, 15.06], [0.75, 6.82, 16.54], [2.42, 7.21, 16.6], [2.68, 8.72, 17.14], [3.17, 6.1, 17.7], [4.85, 6.34, 18.02], [2.42, 9.88, 18.25], [0.75, 10.11, 18.57], [0.25, 7.49, 19.13], [0.01, 9.01, 19.67], [3.19, 9.36, 19.69], [0.77, 9.28, 21.2], [2.46, 9.57, 21.21], [2.69, 5.74, 21.99], [3.24, 8.5, 22.28], [0.04, 8.81, 22.69], [2.49, 7.09, 22.9], [0.82, 7.35, 23.12], [0.3, 9.88, 23.96], [0.04, 6.3, 24.21], [3.3, 6.95, 24.41], [0.73, 12.69, 7.25], [2.23, 13.06, 7.67], [2.81, 14.54, 7.78], [3.18, 11.9, 8.41], [0.03, 12.12, 8.65], [2.43, 0.01, 8.93], [0.75, 10.62, 9.22], [0.22, 13.2, 9.89], [4.85, 14.75, 10.34], [3.17, 15.14, 10.4], [0.75, 14.94, 11.88], [2.42, 15.31, 11.94], [2.68, 11.61, 12.47], [3.17, 14.21, 13.03], [4.85, 14.44, 13.35], [2.42, 12.76, 13.58], [0.75, 12.99, 13.9], [0.25, 15.59, 14.46], [4.85, 11.89, 15.0], [3.17, 12.28, 15.06], [0.75, 12.04, 16.54], [2.42, 12.43, 16.6], [2.68, 13.94, 17.14], [3.17, 11.32, 17.7], [4.85, 11.55, 18.02], [2.42, 15.09, 18.25], [0.75, 15.32, 18.57], [0.25, 12.71, 19.13], [4.83, 14.22, 19.6], [3.18, 14.66, 19.73], [0.76, 14.34, 21.08], [2.4, 14.76, 21.26], [2.8, 11.06, 21.71], [3.14, 13.6, 22.28], [4.82, 13.77, 22.45], [2.41, 12.15, 22.84], [0.7, 12.32, 22.95], [0.25, 14.99, 23.44], [4.83, 11.48, 24.25], [3.11, 11.62, 24.35], [3.21, 8.03, 43.15], [3.21, 3.22, 43.15], [0.81, 9.54, 43.08], [4.76, 8.13, 42.66], [4.76, 3.12, 42.66], [2.52, 9.54, 42.68], [2.67, 5.63, 41.53], [0.51, 4.04, 41.43], [0.52, 7.21, 41.43], [2.56, 9.54, 40.28], [0.17, 3.31, 39.92], [0.17, 7.93, 39.92], [0.88, 9.53, 39.74], [3.31, 3.13, 39.6], [3.31, 8.11, 39.6], [0.9, 4.2, 38.62], [0.9, 7.04, 38.62], [3.33, 5.62, 38.52], [2.61, 4.04, 38.29], [2.61, 7.21, 38.29], [0.14, 5.62, 37.98], [0.22, 9.54, 36.8], [2.93, 7.88, 36.8], [2.93, 3.36, 36.8], [0.14, 5.62, 35.62], [2.6, 7.21, 35.31], [2.6, 4.03, 35.31], [3.32, 5.62, 35.08], [0.89, 7.05, 34.97], [0.89, 4.2, 34.97], [3.32, 8.11, 33.99], [3.32, 3.13, 33.99], [0.9, 9.54, 33.88], [0.18, 7.95, 33.66], [0.18, 3.3, 33.66], [2.56, 9.53, 33.34], [2.64, 5.62, 32.16], [0.51, 3.97, 32.16], [0.5, 7.28, 32.16], [2.56, 9.53, 30.98], [0.18, 3.26, 30.74], [0.18, 7.96, 30.65], [0.89, 9.55, 30.45], [3.31, 3.18, 30.55], [3.33, 8.16, 30.2], [0.92, 4.21, 29.51], [0.88, 7.07, 29.32], [3.31, 5.61, 29.34], [2.61, 4.01, 29.23], [2.59, 7.17, 28.93], [0.13, 5.58, 28.82], [4.78, 9.47, 27.5], [2.87, 7.63, 27.31], [3.04, 3.05, 27.92], [0.1, 5.05, 26.6], [2.54, 6.64, 25.95], [2.39, 3.75, 26.6], [3.29, 5.06, 26.11], [0.84, 6.37, 25.72], [0.81, 3.54, 26.25], [3.21, 0.2, 43.15], [3.21, 11.05, 43.15], [0.81, 1.71, 43.08], [4.76, 0.3, 42.66], [4.76, 10.94, 42.66], [2.52, 1.71, 42.68], [2.67, 13.45, 41.53], [0.51, 11.86, 41.43], [0.52, 15.04, 41.43], [2.56, 1.71, 40.28], [0.17, 11.14, 39.92], [0.17, 0.11, 39.92], [0.88, 1.71, 39.74], [3.31, 10.96, 39.6], [3.31, 0.28, 39.6], [0.9, 12.03, 38.62], [0.9, 14.87, 38.62], [3.33, 13.45, 38.52], [2.61, 11.86, 38.29], [2.61, 15.03, 38.29], [0.14, 13.45, 37.98], [0.22, 1.71, 36.8], [2.93, 0.05, 36.8], [2.93, 11.19, 36.8], [0.14, 13.45, 35.62], [2.6, 15.04, 35.31], [2.6, 11.86, 35.31], [3.32, 13.45, 35.08], [0.89, 14.87, 34.97], [0.89, 12.02, 34.97], [3.32, 0.28, 33.99], [3.32, 10.96, 33.99], [0.9, 1.71, 33.88], [0.18, 0.12, 33.66], [0.18, 11.12, 33.66], [2.56, 1.71, 33.34], [2.64, 13.45, 32.16], [0.51, 11.79, 32.16], [0.5, 15.1, 32.16], [2.56, 1.71, 30.98], [0.17, 11.15, 30.63], [0.18, 0.12, 30.68], [0.9, 1.7, 30.47], [3.31, 10.96, 30.21], [3.33, 0.31, 30.31], [0.87, 12.04, 29.28], [0.89, 14.89, 29.37], [3.3, 13.49, 29.17], [2.58, 11.9, 28.89], [2.59, 15.09, 28.98], [0.13, 13.51, 28.67], [0.25, 1.59, 27.82], [2.85, 0.24, 27.55], [2.86, 11.35, 27.3], [4.85, 13.8, 26.3], [2.47, 15.45, 25.99], [2.46, 12.22, 25.88], [3.16, 13.85, 25.83], [0.71, 15.44, 25.82], [0.71, 12.29, 25.63]], "relaxed_positions_A": [[0.73, 2.26, 7.25], [2.23, 2.62, 7.67], [2.81, 4.1, 7.78], [3.18, 1.46, 8.41], [0.03, 1.68, 8.65], [2.43, 5.22, 8.93], [0.75, 0.19, 9.22], [0.22, 2.77, 9.89], [4.85, 4.31, 10.34], [3.17, 4.71, 10.4], [0.75, 4.51, 11.88], [2.42, 4.88, 11.94], [2.68, 1.17, 12.47], [3.17, 3.77, 13.03], [4.85, 4.01, 13.35], [2.42, 2.33, 13.58], [0.75, 2.56, 13.9], [0.25, 5.16, 14.46], [4.85, 1.45, 15.0], [3.17, 1.84, 15.06], [0.75, 1.61, 16.54], [2.42, 1.99, 16.6], [2.68, 3.5, 17.14], [3.17, 0.89, 17.7], [4.85, 1.12, 18.02], [2.42, 4.66, 18.25], [0.75, 4.89, 18.57], [0.25, 2.27, 19.13], [0.01, 3.77, 19.72], [3.17, 4.16, 19.8], [0.76, 3.79, 21.3], [2.43, 4.23, 21.4], [2.58, 0.58, 21.96], [3.16, 3.09, 22.58], [4.84, 3.38, 22.84], [2.4, 1.63, 23.2], [0.73, 1.95, 23.58], [0.16, 4.75, 23.69], [4.83, 0.58, 24.42], [3.14, 0.9, 24.68], [0.73, 7.48, 7.25], [2.23, 7.84, 7.67], [2.81, 9.32, 7.78], [3.18, 6.68, 8.41], [0.03, 6.9, 8.65], [2.43, 10.44, 8.93], [0.75, 5.41, 9.22], [0.22, 7.99, 9.89], [4.85, 9.53, 10.34], [3.17, 9.93, 10.4], [0.75, 9.72, 11.88], [2.42, 10.1, 11.94], [2.68, 6.39, 12.47], [3.17, 8.99, 13.03], [4.85, 9.22, 13.35], [2.42, 7.55, 13.58], [0.75, 7.78, 13.9], [0.25, 10.38, 14.46], [4.85, 6.67, 15.0], [3.17, 7.06, 15.06], [0.75, 6.82, 16.54], [2.42, 7.21, 16.6], [2.68, 8.72, 17.14], [3.17, 6.1, 17.7], [4.85, 6.34, 18.02], [2.42, 9.88, 18.25], [0.75, 10.11, 18.57], [0.25, 7.49, 19.13], [0.01, 9.01, 19.67], [3.18, 9.37, 19.69], [0.76, 9.28, 21.2], [2.45, 9.57, 21.21], [2.69, 5.74, 21.98], [3.24, 8.5, 22.28], [0.04, 8.8, 22.7], [2.48, 7.09, 22.9], [0.81, 7.34, 23.12], [0.3, 9.88, 23.96], [0.04, 6.3, 24.21], [3.29, 6.93, 24.41], [0.73, 12.69, 7.25], [2.23, 13.06, 7.67], [2.81, 14.54, 7.78], [3.18, 11.9, 8.41], [0.03, 12.12, 8.65], [2.43, 0.01, 8.93], [0.75, 10.62, 9.22], [0.22, 13.2, 9.89], [4.85, 14.75, 10.34], [3.17, 15.14, 10.4], [0.75, 14.94, 11.88], [2.42, 15.31, 11.94], [2.68, 11.61, 12.47], [3.17, 14.21, 13.03], [4.85, 14.44, 13.35], [2.42, 12.76, 13.58], [0.75, 12.99, 13.9], [0.25, 15.59, 14.46], [4.85, 11.89, 15.0], [3.17, 12.28, 15.06], [0.75, 12.04, 16.54], [2.42, 12.43, 16.6], [2.68, 13.94, 17.14], [3.17, 11.32, 17.7], [4.85, 11.55, 18.02], [2.42, 15.09, 18.25], [0.75, 15.32, 18.57], [0.25, 12.71, 19.13], [4.83, 14.22, 19.61], [3.18, 14.65, 19.73], [0.76, 14.35, 21.09], [2.39, 14.77, 21.26], [2.81, 11.06, 21.72], [3.13, 13.6, 22.29], [4.82, 13.78, 22.46], [2.4, 12.15, 22.84], [0.7, 12.32, 22.95], [0.26, 14.98, 23.46], [4.82, 11.48, 24.26], [3.11, 11.62, 24.35], [3.21, 8.03, 43.18], [3.21, 3.22, 43.18], [0.81, 9.54, 43.11], [4.76, 8.13, 42.69], [4.76, 3.12, 42.69], [2.52, 9.54, 42.71], [2.67, 5.63, 41.55], [0.51, 4.04, 41.46], [0.52, 7.22, 41.46], [2.56, 9.54, 40.31], [0.17, 3.31, 39.95], [0.17, 7.94, 39.95], [0.88, 9.54, 39.77], [3.31, 3.14, 39.63], [3.32, 8.11, 39.63], [0.9, 4.2, 38.65], [0.9, 7.05, 38.65], [3.33, 5.62, 38.55], [2.61, 4.04, 38.32], [2.61, 7.21, 38.32], [0.14, 5.63, 38.01], [0.22, 9.54, 36.83], [2.93, 7.88, 36.83], [2.93, 3.37, 36.83], [0.14, 5.63, 35.65], [2.6, 7.21, 35.34], [2.6, 4.04, 35.34], [3.32, 5.63, 35.11], [0.89, 7.05, 35.0], [0.89, 4.2, 35.0], [3.32, 8.11, 34.02], [3.32, 3.14, 34.02], [0.9, 9.54, 33.91], [0.18, 7.95, 33.69], [0.18, 3.3, 33.68], [2.56, 9.54, 33.37], [2.64, 5.63, 32.19], [0.51, 3.97, 32.19], [0.51, 7.28, 32.19], [2.56, 9.54, 31.01], [0.18, 3.28, 30.76], [0.18, 7.96, 30.68], [0.89, 9.56, 30.48], [3.31, 3.19, 30.57], [3.33, 8.16, 30.23], [0.92, 4.22, 29.53], [0.88, 7.07, 29.35], [3.31, 5.61, 29.35], [2.62, 4.0, 29.24], [2.59, 7.17, 28.95], [0.13, 5.58, 28.83], [4.76, 9.47, 27.52], [2.86, 7.64, 27.33], [3.02, 3.03, 27.94], [0.11, 5.06, 26.62], [2.54, 6.65, 25.96], [2.39, 3.73, 26.6], [3.28, 5.07, 26.17], [0.84, 6.38, 25.72], [0.81, 3.55, 26.26], [3.21, 0.2, 43.18], [3.21, 11.05, 43.18], [0.81, 1.72, 43.11], [4.76, 0.31, 42.69], [4.76, 10.95, 42.69], [2.52, 1.71, 42.71], [2.67, 13.46, 41.55], [0.51, 11.87, 41.46], [0.52, 15.04, 41.46], [2.56, 1.71, 40.31], [0.17, 11.14, 39.95], [0.17, 0.11, 39.95], [0.88, 1.71, 39.77], [3.31, 10.96, 39.63], [3.32, 0.29, 39.63], [0.9, 12.03, 38.65], [0.9, 14.87, 38.65], [3.33, 13.45, 38.55], [2.61, 11.87, 38.32], [2.61, 15.04, 38.32], [0.14, 13.45, 38.01], [0.22, 1.71, 36.83], [2.93, 0.06, 36.83], [2.93, 11.19, 36.83], [0.14, 13.45, 35.65], [2.6, 15.04, 35.34], [2.6, 11.86, 35.34], [3.32, 13.45, 35.11], [0.89, 14.88, 35.0], [0.89, 12.03, 35.0], [3.32, 0.29, 34.02], [3.32, 10.96, 34.02], [0.9, 1.71, 33.91], [0.18, 0.12, 33.69], [0.18, 11.13, 33.68], [2.56, 1.71, 33.37], [2.64, 13.45, 32.19], [0.51, 11.8, 32.19], [0.51, 15.11, 32.19], [2.56, 1.71, 31.01], [0.17, 11.16, 30.66], [0.18, 0.12, 30.71], [0.9, 1.7, 30.5], [3.31, 10.96, 30.24], [3.33, 0.31, 30.33], [0.87, 12.05, 29.3], [0.89, 14.89, 29.39], [3.31, 13.49, 29.19], [2.58, 11.9, 28.91], [2.59, 15.1, 29.0], [0.13, 13.51, 28.68], [0.26, 1.6, 27.83], [2.85, 0.25, 27.56], [2.86, 11.35, 27.31], [4.84, 13.8, 26.32], [2.47, 15.45, 26.0], [2.46, 12.22, 25.89], [3.16, 13.85, 25.85], [0.71, 15.44, 25.84], [0.7, 12.29, 25.64]], "largest_force_eV_per_A": 0.046}, "run_times": ["structure search with the learned potential PET-MAD and D3 (240 atoms): 779 s on 16 vCPUs (AMD EPYC).", "r²SCAN+rVV10 potentials and edges of a bulk crystal in our DFT code, 2 runs (10 to 15 atoms): 12 to 15 s each on 16 vCPUs (AMD EPYC, Intel Xeon).", "HSE06 band edges of a bulk crystal in our DFT code, 2 runs (10 to 15 atoms): 7 to 12 s each on 16 vCPUs (AMD EPYC).", "r²SCAN+rVV10 relaxation of a slab in our DFT code, 3 runs (120 to 240 atoms): 96 to 789 s each on 16 vCPUs (AMD EPYC, Intel Xeon).", "r²SCAN+rVV10 single point of a slab in our DFT code, 3 runs (120 to 240 atoms): 57 to 251 s each on 16 vCPUs (AMD EPYC, Intel Xeon)."]}